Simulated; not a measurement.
{"series": "Adsorption of NO on monoclinic HfO₂(-111)", "what_changes": "how the surface is ended", "about": "These values are gathered from the members' own records, and the series may have further members that aren't given here. A pair of members is compared in the methods that have both. The methods disagree on it if two put it in opposite orders, each by more than any stated margin, and it's otherwise too close to tell if one is within that margin. Signs are counted likewise. A percentage is null where the mean size is within the margin. Agreement between methods doesn't show that they're right.", "quantities": [{"quantity": "adsorption energy, in eV", "methods_and_checks": ["Plane-wave PAW DFT, with one adsorbate in a periodic slab's cell. A learned potential proposed the poses, r²SCAN+rVV10 relaxed the best, and the other functionals took its lowest structure, which they relaxed again on metals and left as it was elsewhere, so another form may be lower in them. Each value is for the lowest structure found in which the adsorbate stays whole, counted from the clean slab and the free adsorbate, and is negative for binding. A member that reacted in every start, or in effect in its lowest structure, is missing. Reactions weren't searched for and no barrier was calculated, so a member with no remark on a lower product may be only metastable too. Members can also differ in their cell, as each one's coverage shows, and unlike surfaces in their slab's thickness and in how fully they're ended."], "members": [{"member": "bare monoclinic HfO₂(-111)", "note": "0.8 per nm²; N bonded to the surface's Hf at 2.46 Å; its class is unchecked against measurements", "r²SCAN+rVV10": -0.58, "rev-vdW-DF2": -0.51, "RPBE-D3": -0.37, "HSE06-D3": -0.45, "ωB97M-V": -0.45}, {"member": "chlorinated monoclinic HfO₂(-111), with 2.3 terminal Cl and 6.9 bridging Cl per nm²", "note": "0.8 per nm²; no bond to the surface; its class is unchecked against measurements", "r²SCAN+rVV10": -0.19, "rev-vdW-DF2": -0.18, "RPBE-D3": -0.16, "HSE06-D3": -0.17, "ωB97M-V": -0.18}, {"member": "fluorinated monoclinic HfO₂(-111), with 18.3 F per nm²", "note": "0.8 per nm²; N bonded to the surface's Hf at 2.67 Å; counted from a metastable form of the clean slab; its class is unchecked against measurements", "r²SCAN+rVV10": -0.45, "rev-vdW-DF2": -0.34, "RPBE-D3": -0.15, "HSE06-D3": -0.33, "ωB97M-V": -0.39}, {"member": "hydroxylated monoclinic HfO₂(-111), with 2.3 terminal OH and 2.3 bridging OH per nm²", "note": "0.8 per nm²; N bonded to the surface's Hf at 2.50 Å; its class is unchecked against measurements", "r²SCAN+rVV10": -0.58, "rev-vdW-DF2": -0.5, "RPBE-D3": -0.38, "HSE06-D3": -0.44, "ωB97M-V": -0.45}, {"member": "hydroxylated monoclinic HfO₂(-111), with 2.3 terminal OH, 2.3 bridging OH and 2.3 H₂O per nm²", "note": "0.8 per nm²; N bonded to the surface's Hf at 2.45 Å; its class is unchecked against measurements", "r²SCAN+rVV10": -0.55, "rev-vdW-DF2": -0.47, "RPBE-D3": -0.33, "HSE06-D3": -0.39, "ωB97M-V": -0.37}], "agreement": {"margin": 0.05, "all methods": {"on_each_member's_sign": {"agree": 5, "disagree": 0}, "on_each_pair's_order": {"agree": 5, "disagree": 0, "too_close_to_tell": 5}}, "rev-vdW-DF2 against r²SCAN+rVV10": {"on_each_member's_sign": {"agree": 5, "disagree": 0}, "on_each_pair's_order": {"agree": 7, "disagree": 0, "too_close_to_tell": 3}, "mean_difference": 0.07, "mean_absolute_difference_as_percent_of_the_mean_size": 14.9, "mean_absolute_difference_in_changes_between_members_as_percent_of_their_mean_size": 23.1}, "RPBE-D3 against r²SCAN+rVV10": {"on_each_member's_sign": {"agree": 5, "disagree": 0}, "on_each_pair's_order": {"agree": 6, "disagree": 0, "too_close_to_tell": 4}, "mean_difference": 0.192, "mean_absolute_difference_as_percent_of_the_mean_size": 40.9, "mean_absolute_difference_in_changes_between_members_as_percent_of_their_mean_size": 61.5}, "HSE06-D3 against r²SCAN+rVV10": {"on_each_member's_sign": {"agree": 5, "disagree": 0}, "on_each_pair's_order": {"agree": 7, "disagree": 0, "too_close_to_tell": 3}, "mean_difference": 0.114, "mean_absolute_difference_as_percent_of_the_mean_size": 24.3, "mean_absolute_difference_in_changes_between_members_as_percent_of_their_mean_size": 33.0}, "ωB97M-V against r²SCAN+rVV10": {"on_each_member's_sign": {"agree": 5, "disagree": 0}, "on_each_pair's_order": {"agree": 6, "disagree": 0, "too_close_to_tell": 4}, "mean_difference": 0.102, "mean_absolute_difference_as_percent_of_the_mean_size": 21.7, "mean_absolute_difference_in_changes_between_members_as_percent_of_their_mean_size": 45.1}}}]}